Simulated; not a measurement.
{"series": "Thermal ALD on δ-Ni₂Si(100) from Ni(PF3)4", "what_changes": "the co-reactant", "about": "These values are gathered from the members' own records, and the series may have further members that aren't given here. A pair of members is compared in the methods that have both. The methods disagree on it if two put it in opposite orders, each by more than any stated margin, and it's otherwise too close to tell if one is within that margin. Signs are counted likewise. A percentage is null where the mean size is within the margin. Agreement between methods doesn't show that they're right.", "quantities": [{"quantity": "the lowest temperature at which the film grows, limited or not, in K", "methods_and_checks": ["Our own mean-field simulations of thermal ALD on one face of the film, every 25 °C from 50 to 650 °C, with rate constants from plane-wave DFT: rev-vdW-DF2's structures and vibrations, and each functional's single points. Doses are 10 Pa of the precursor for 2 s and 100 Pa of each co-reactant for 10 s. optB88-vdW is close kin to rev-vdW-DF2, and RPBE has no dispersion, which can give a molecule a false barrier to landing. The model has only the film's own surface and buries free carbon only where a quantity says so, so it can miss the decomposition that ends a real window. It assumes that by-products never return, so that an uphill cycle can run, that a dose of Si or B limits itself, and that just one layer of a compound film can react in a cycle, and mixes freely. It also assumes that H and a co-reactant's own species don't crowd the precursor's, though in DFT's layers they do. Many windows rest on that, so a note gives rev-vdW-DF2's value with shared crowding where it differs. Each cycle has its own list of steps, whose choice can change a carbon-bearing precursor's growth hundreds of times, and decide whether there is any. A full layer can jam, since a step's products need their whole size in it, which can give a false lack of growth. Growth can be very sensitive to those sizes: making one residue 7% smaller cut one cycle's a hundredfold, and giving fragments that differ only in H their own sizes, in place of one, moved some onsets by over 200 K, in several functionals alike. Growth counts as the film's where it's near its composition, the precursor doesn't go on depositing with its residues, and no one foreign solid stays favoured, with over one atom a nm² of its foreign elements on the face, through all the doses (in unlimited growth, the precursor's) of the last cycle, or of most of the last ones where they swing. One usually is after some dose, so a real film may be impure. Growth doesn't count as self-limited where a longer dose of the precursor, or of a co-reactant with Al or Zn, was found to raise the deposit steeply, to several layers. All four functionals put every checked deposition from a halide, a carbonyl or RuO4 too far uphill, by about half of its enthalpy's mean size, so a lack of growth, or etching, may be false even where they agree. This model missed our pass mark against published processes (70% of each outcome right, and temperatures within 50 K, better than guessing their median and 75% in order). So did an earlier version, whose cases guided its changes. It ran at its own doses, on flat faces, and is fitted to no case, but wasn't built blind to any. Growth counted, self-limited or not, at any temperature that the paper tried, unless one foreign solid stayed favoured. The figures are rev-vdW-DF2's. Its new cases are too few for a pass. Of 6 processes that grew the metal, it grew it in 3, but all of those are just old cases with one more dose. In 6 that grew an oxide or a nitride, it grew no metal, but nothing else either. For 7 precursors, its temperatures of decomposition were a mean 219 K from the published ones (42% of the absolute temperature; +162 K with its sign), or 120 K (23%; +40 K) if their carbon can become graphite, against 85 K for guessing their median. Many of the published ones are only upper bounds, and one is disputed. On the old cases, which are no test of the changes, it grew the metal in 19 of the 24 that did (RPBE in 4, and rev-vdW-DF2 in 2 if every adsorbate crowds every other), and wrongly in 3 of the 11 that didn't. It was off by 78 K (16%; +58 K) in 18 lowest reported temperatures of growth, against 47 K for guessing, and by 267 K (50%; +255 K) in 8 of decomposition, or 126 K (24%; +37 K) with graphite, against 86 K. Temperatures outside 50 to 650 °C count as those ends, and without graphite 9 of the 15 precursors didn't decompose below 650 °C. Most of the processes that grew the metal burn the ligands of Ru, Rh or Ir, and none confirms the model's growth from a chloride, or of a silicide or an aluminide. The model also missed our pass mark on published processes for Co, Cu, Ni, Pt, W and four nitrides, with no silicide or aluminide among them. They were listed beforehand, but the model was then changed after runs on closely related cycles, and a few weren't calculated. In rev-vdW-DF2 it grew the metal in 13 of 15 that did (7 if every adsorbate crowds every other, and 4 in RPBE), though two of those were only a Cu precursor's own decomposition. The count stayed at 13 until more of nitrogen's steps were added, which made it 14, but that came after these results had been seen, so the gain is no test. It grew the metal in just 2 of 12 more that had been set aside as poorer tests. It grew a conducting nitride in 2 of 10 that did, and only from 450 °C. Of 28 that gave an oxide, another nitride or nothing, it wrongly grew the conductor in 11 (4 with that crowding), and nothing in 14. With O₂ or O₃ as the only co-reactant, all 12 processes of Co, Cu, Ni and W really gave oxides, but it gave the metal in 7. It was off by a mean 122 K (23% of the absolute temperature; +89 K with its sign) in 11 lowest reported temperatures of growth, most of all on the nitrides, against 79 K for guessing their median. In 11 temperatures of decomposition, many only bounds and none on Cu or Ni, it was off by 264 K (51%; +264 K), or 135 K (26%; +84 K) with graphite, against 66 K. Those figures count as 650 °C the 2 that didn't grow below that, and the 7 that didn't decompose (1 with graphite)."], "members": [{"member": "Si2Cl6 and then H2", "note": "None up to 923 K in RPBE. Any metal from the precursor by itself grows at this compound face's rates, though it would soon cover the face, so such growth may be false. Growth counts as self-limited at 125 °C in optB88-vdW, though it's unlimited at a lower temperature. Only thresholds tell the two apart, so it may still rise in step with the dose.", "rev-vdW-DF2": 373.0, "r²SCAN+rVV10": 498.0, "optB88-vdW": 448.0}, {"member": "Si2H6", "note": "None up to 923 K in rev-vdW-DF2, r²SCAN+rVV10, optB88-vdW and RPBE. Any metal from the precursor by itself grows at this compound face's rates, though it would soon cover the face, so such growth may be false. Growth counts as self-limited at 125 °C in optB88-vdW, though it's unlimited at a lower temperature. Only thresholds tell the two apart, so it may still rise in step with the dose. Near or below the simulated amounts of Si*, DFT's layers rebuild the face or react, so their saturation is unsure, and a real face may go on reacting."}, {"member": "Si3H8", "note": "None up to 923 K in rev-vdW-DF2, r²SCAN+rVV10, optB88-vdW and RPBE. Any metal from the precursor by itself grows at this compound face's rates, though it would soon cover the face, so such growth may be false. Growth counts as self-limited at 125 °C in optB88-vdW, though it's unlimited at a lower temperature. Only thresholds tell the two apart, so it may still rise in step with the dose. Near or below the simulated amounts of Si*, DFT's layers rebuild the face or react, so their saturation is unsure, and a real face may go on reacting."}, {"member": "SiCl4 and then H2", "note": "None up to 923 K in RPBE. With shared crowding, 373 K. Any metal from the precursor by itself grows at this compound face's rates, though it would soon cover the face, so such growth may be false. Growth counts as self-limited at 125 °C in optB88-vdW, though it's unlimited at a lower temperature. Only thresholds tell the two apart, so it may still rise in step with the dose.", "rev-vdW-DF2": 423.0, "r²SCAN+rVV10": 498.0, "optB88-vdW": 448.0}, {"member": "SiH2Cl2", "note": "None up to 923 K in rev-vdW-DF2, r²SCAN+rVV10, optB88-vdW and RPBE. Any metal from the precursor by itself grows at this compound face's rates, though it would soon cover the face, so such growth may be false. Growth counts as self-limited at 125 °C in optB88-vdW, though it's unlimited at a lower temperature. Only thresholds tell the two apart, so it may still rise in step with the dose."}, {"member": "SiH2I2", "note": "None up to 923 K in rev-vdW-DF2, r²SCAN+rVV10, optB88-vdW and RPBE. Any metal from the precursor by itself grows at this compound face's rates, though it would soon cover the face, so such growth may be false. Growth counts as self-limited at 125 °C in optB88-vdW, though it's unlimited at a lower temperature. Only thresholds tell the two apart, so it may still rise in step with the dose. Near or below the simulated amounts of Si*, DFT's layers rebuild the face or react, so their saturation is unsure, and a real face may go on reacting."}, {"member": "SiH3CH3", "note": "None up to 923 K in rev-vdW-DF2, r²SCAN+rVV10, optB88-vdW and RPBE. The cycles already deposit from 323 K in r²SCAN+rVV10 (solid C), and only the favouring of that solid keeps this from counting. How much of it would form wasn't calculated. Any metal from the precursor by itself grows at this compound face's rates, though it would soon cover the face, so such growth may be false. Growth counts as self-limited at 125 °C in optB88-vdW, though it's unlimited at a lower temperature. Only thresholds tell the two apart, so it may still rise in step with the dose. Near or below the simulated amounts of Si*, DFT's layers rebuild the face or react, so their saturation is unsure, and a real face may go on reacting."}, {"member": "SiH3Cl", "note": "None up to 923 K in rev-vdW-DF2, r²SCAN+rVV10, optB88-vdW and RPBE. Any metal from the precursor by itself grows at this compound face's rates, though it would soon cover the face, so such growth may be false. Near or below the simulated amounts of F*, Si* and SiCl*, DFT's layers rebuild the face or react, so their saturation is unsure, and a real face may go on reacting."}, {"member": "SiH3N(CH3)2", "note": "None up to 923 K in rev-vdW-DF2, r²SCAN+rVV10, optB88-vdW and RPBE. Any metal from the precursor by itself grows at this compound face's rates, though it would soon cover the face, so such growth may be false. At 150 and 225 to 250 °C in optB88-vdW the cycles don't settle, but swing, and their mean is given. Such swings need the model's uniform layer, and may not be real. Near or below the simulated amounts of Si*, DFT's layers rebuild the face or react, so their saturation is unsure, and a real face may go on reacting."}, {"member": "SiH4", "note": "None up to 923 K in rev-vdW-DF2, r²SCAN+rVV10, optB88-vdW and RPBE. Any metal from the precursor by itself grows at this compound face's rates, though it would soon cover the face, so such growth may be false. Growth counts as self-limited at 125 °C in optB88-vdW, though it's unlimited at a lower temperature. Only thresholds tell the two apart, so it may still rise in step with the dose. Near or below the simulated amounts of Si*, DFT's layers rebuild the face or react, so their saturation is unsure, and a real face may go on reacting."}, {"member": "SiH4 and then H2", "note": "None up to 923 K in rev-vdW-DF2, r²SCAN+rVV10, optB88-vdW and RPBE. Any metal from the precursor by itself grows at this compound face's rates, though it would soon cover the face, so such growth may be false. Growth counts as self-limited at 125 °C in optB88-vdW, though it's unlimited at a lower temperature. Only thresholds tell the two apart, so it may still rise in step with the dose. Near or below the simulated amounts of Si*, DFT's layers rebuild the face or react, so their saturation is unsure, and a real face may go on reacting."}, {"member": "SiHCl3 and then H2", "note": "None up to 923 K in RPBE. Perhaps lower in rev-vdW-DF2. With shared crowding, 373 K. Any metal from the precursor by itself grows at this compound face's rates, though it would soon cover the face, so such growth may be false. Growth counts as self-limited at 125 °C in optB88-vdW, though it's unlimited at a lower temperature. Only thresholds tell the two apart, so it may still rise in step with the dose. Up to 400 °C the film is etched as NiCl2 in only some functionals (300 to 400 °C in RPBE), so that may be their error. At 300 °C that gas's vapour pressure is about 1e-2 Pa in rev-vdW-DF2, 1e-7 Pa in r²SCAN+rVV10, 1e-4 Pa in optB88-vdW and 1e8 Pa in RPBE.", "rev-vdW-DF2": 323.0, "r²SCAN+rVV10": 398.0, "optB88-vdW": 448.0}], "agreement": {"margin": 25.0, "all methods": {"on_each_member's_sign": {"agree": 3, "disagree": 0}, "on_each_pair's_order": {"agree": 0, "disagree": 0, "too_close_to_tell": 3}}, "r²SCAN+rVV10 against rev-vdW-DF2": {"on_each_member's_sign": {"agree": 3, "disagree": 0}, "on_each_pair's_order": {"agree": 2, "disagree": 0, "too_close_to_tell": 1}, "mean_difference": 91.7, "mean_absolute_difference_as_percent_of_the_mean_size": 24.6, "mean_absolute_difference_in_changes_between_members_as_percent_of_their_mean_size": 50.0}, "optB88-vdW against rev-vdW-DF2": {"on_each_member's_sign": {"agree": 3, "disagree": 0}, "on_each_pair's_order": {"agree": 0, "disagree": 0, "too_close_to_tell": 3}, "mean_difference": 75.0, "mean_absolute_difference_as_percent_of_the_mean_size": 20.1, "mean_absolute_difference_in_changes_between_members_as_percent_of_their_mean_size": 100.0}}}, {"quantity": "the width of the film's window of self-limited growth up to 400 °C, in K (25 for each temperature in it)", "methods_and_checks": ["Our own mean-field simulations of thermal ALD on one face of the film, every 25 °C from 50 to 650 °C, with rate constants from plane-wave DFT: rev-vdW-DF2's structures and vibrations, and each functional's single points. Doses are 10 Pa of the precursor for 2 s and 100 Pa of each co-reactant for 10 s. optB88-vdW is close kin to rev-vdW-DF2, and RPBE has no dispersion, which can give a molecule a false barrier to landing. The model has only the film's own surface and buries free carbon only where a quantity says so, so it can miss the decomposition that ends a real window. It assumes that by-products never return, so that an uphill cycle can run, that a dose of Si or B limits itself, and that just one layer of a compound film can react in a cycle, and mixes freely. It also assumes that H and a co-reactant's own species don't crowd the precursor's, though in DFT's layers they do. Many windows rest on that, so a note gives rev-vdW-DF2's value with shared crowding where it differs. Each cycle has its own list of steps, whose choice can change a carbon-bearing precursor's growth hundreds of times, and decide whether there is any. A full layer can jam, since a step's products need their whole size in it, which can give a false lack of growth. Growth can be very sensitive to those sizes: making one residue 7% smaller cut one cycle's a hundredfold, and giving fragments that differ only in H their own sizes, in place of one, moved some onsets by over 200 K, in several functionals alike. Growth counts as the film's where it's near its composition, the precursor doesn't go on depositing with its residues, and no one foreign solid stays favoured, with over one atom a nm² of its foreign elements on the face, through all the doses (in unlimited growth, the precursor's) of the last cycle, or of most of the last ones where they swing. One usually is after some dose, so a real film may be impure. Growth doesn't count as self-limited where a longer dose of the precursor, or of a co-reactant with Al or Zn, was found to raise the deposit steeply, to several layers. All four functionals put every checked deposition from a halide, a carbonyl or RuO4 too far uphill, by about half of its enthalpy's mean size, so a lack of growth, or etching, may be false even where they agree. This model missed our pass mark against published processes (70% of each outcome right, and temperatures within 50 K, better than guessing their median and 75% in order). So did an earlier version, whose cases guided its changes. It ran at its own doses, on flat faces, and is fitted to no case, but wasn't built blind to any. Growth counted, self-limited or not, at any temperature that the paper tried, unless one foreign solid stayed favoured. The figures are rev-vdW-DF2's. Its new cases are too few for a pass. Of 6 processes that grew the metal, it grew it in 3, but all of those are just old cases with one more dose. In 6 that grew an oxide or a nitride, it grew no metal, but nothing else either. For 7 precursors, its temperatures of decomposition were a mean 219 K from the published ones (42% of the absolute temperature; +162 K with its sign), or 120 K (23%; +40 K) if their carbon can become graphite, against 85 K for guessing their median. Many of the published ones are only upper bounds, and one is disputed. On the old cases, which are no test of the changes, it grew the metal in 19 of the 24 that did (RPBE in 4, and rev-vdW-DF2 in 2 if every adsorbate crowds every other), and wrongly in 3 of the 11 that didn't. It was off by 78 K (16%; +58 K) in 18 lowest reported temperatures of growth, against 47 K for guessing, and by 267 K (50%; +255 K) in 8 of decomposition, or 126 K (24%; +37 K) with graphite, against 86 K. Temperatures outside 50 to 650 °C count as those ends, and without graphite 9 of the 15 precursors didn't decompose below 650 °C. Most of the processes that grew the metal burn the ligands of Ru, Rh or Ir, and none confirms the model's growth from a chloride, or of a silicide or an aluminide. The model also missed our pass mark on published processes for Co, Cu, Ni, Pt, W and four nitrides, with no silicide or aluminide among them. They were listed beforehand, but the model was then changed after runs on closely related cycles, and a few weren't calculated. In rev-vdW-DF2 it grew the metal in 13 of 15 that did (7 if every adsorbate crowds every other, and 4 in RPBE), though two of those were only a Cu precursor's own decomposition. The count stayed at 13 until more of nitrogen's steps were added, which made it 14, but that came after these results had been seen, so the gain is no test. It grew the metal in just 2 of 12 more that had been set aside as poorer tests. It grew a conducting nitride in 2 of 10 that did, and only from 450 °C. Of 28 that gave an oxide, another nitride or nothing, it wrongly grew the conductor in 11 (4 with that crowding), and nothing in 14. With O₂ or O₃ as the only co-reactant, all 12 processes of Co, Cu, Ni and W really gave oxides, but it gave the metal in 7. It was off by a mean 122 K (23% of the absolute temperature; +89 K with its sign) in 11 lowest reported temperatures of growth, most of all on the nitrides, against 79 K for guessing their median. In 11 temperatures of decomposition, many only bounds and none on Cu or Ni, it was off by 264 K (51%; +264 K), or 135 K (26%; +84 K) with graphite, against 66 K. Those figures count as 650 °C the 2 that didn't grow below that, and the 7 that didn't decompose (1 with graphite)."], "members": [{"member": "Si2Cl6 and then H2", "note": "Any metal from the precursor by itself grows at this compound face's rates, though it would soon cover the face, so such growth may be false. Growth counts as self-limited at 125 °C in optB88-vdW, though it's unlimited at a lower temperature. Only thresholds tell the two apart, so it may still rise in step with the dose.", "rev-vdW-DF2": 0.0, "r²SCAN+rVV10": 0.0, "optB88-vdW": 0.0, "RPBE": 0.0}, {"member": "Si2H6", "note": "Any metal from the precursor by itself grows at this compound face's rates, though it would soon cover the face, so such growth may be false. Growth counts as self-limited at 125 °C in optB88-vdW, though it's unlimited at a lower temperature. Only thresholds tell the two apart, so it may still rise in step with the dose. Near or below the simulated amounts of Si*, DFT's layers rebuild the face or react, so their saturation is unsure, and a real face may go on reacting.", "rev-vdW-DF2": 0.0, "r²SCAN+rVV10": 0.0, "optB88-vdW": 0.0, "RPBE": 0.0}, {"member": "Si3H8", "note": "Any metal from the precursor by itself grows at this compound face's rates, though it would soon cover the face, so such growth may be false. Growth counts as self-limited at 125 °C in optB88-vdW, though it's unlimited at a lower temperature. Only thresholds tell the two apart, so it may still rise in step with the dose. Near or below the simulated amounts of Si*, DFT's layers rebuild the face or react, so their saturation is unsure, and a real face may go on reacting.", "rev-vdW-DF2": 0.0, "r²SCAN+rVV10": 0.0, "optB88-vdW": 0.0, "RPBE": 0.0}, {"member": "SiCl4 and then H2", "note": "Any metal from the precursor by itself grows at this compound face's rates, though it would soon cover the face, so such growth may be false. Growth counts as self-limited at 125 °C in optB88-vdW, though it's unlimited at a lower temperature. Only thresholds tell the two apart, so it may still rise in step with the dose.", "rev-vdW-DF2": 0.0, "r²SCAN+rVV10": 0.0, "optB88-vdW": 0.0, "RPBE": 0.0}, {"member": "SiH2Cl2", "note": "Any metal from the precursor by itself grows at this compound face's rates, though it would soon cover the face, so such growth may be false. Growth counts as self-limited at 125 °C in optB88-vdW, though it's unlimited at a lower temperature. Only thresholds tell the two apart, so it may still rise in step with the dose.", "rev-vdW-DF2": 0.0, "r²SCAN+rVV10": 0.0, "optB88-vdW": 0.0, "RPBE": 0.0}, {"member": "SiH2I2", "note": "Any metal from the precursor by itself grows at this compound face's rates, though it would soon cover the face, so such growth may be false. Growth counts as self-limited at 125 °C in optB88-vdW, though it's unlimited at a lower temperature. Only thresholds tell the two apart, so it may still rise in step with the dose. Near or below the simulated amounts of Si*, DFT's layers rebuild the face or react, so their saturation is unsure, and a real face may go on reacting.", "rev-vdW-DF2": 0.0, "r²SCAN+rVV10": 0.0, "optB88-vdW": 0.0, "RPBE": 0.0}, {"member": "SiH3CH3", "note": "Any metal from the precursor by itself grows at this compound face's rates, though it would soon cover the face, so such growth may be false. Growth counts as self-limited at 125 °C in optB88-vdW, though it's unlimited at a lower temperature. Only thresholds tell the two apart, so it may still rise in step with the dose. Near or below the simulated amounts of Si*, DFT's layers rebuild the face or react, so their saturation is unsure, and a real face may go on reacting.", "rev-vdW-DF2": 0.0, "r²SCAN+rVV10": 0.0, "optB88-vdW": 0.0, "RPBE": 0.0}, {"member": "SiH3Cl", "note": "Any metal from the precursor by itself grows at this compound face's rates, though it would soon cover the face, so such growth may be false. Near or below the simulated amounts of F*, Si* and SiCl*, DFT's layers rebuild the face or react, so their saturation is unsure, and a real face may go on reacting.", "rev-vdW-DF2": 0.0, "r²SCAN+rVV10": 0.0, "optB88-vdW": 0.0, "RPBE": 0.0}, {"member": "SiH3N(CH3)2", "note": "Any metal from the precursor by itself grows at this compound face's rates, though it would soon cover the face, so such growth may be false. At 150 and 225 to 250 °C in optB88-vdW the cycles don't settle, but swing, and their mean is given. Such swings need the model's uniform layer, and may not be real. Near or below the simulated amounts of Si*, DFT's layers rebuild the face or react, so their saturation is unsure, and a real face may go on reacting.", "rev-vdW-DF2": 0.0, "r²SCAN+rVV10": 0.0, "optB88-vdW": 0.0, "RPBE": 0.0}, {"member": "SiH4", "note": "Any metal from the precursor by itself grows at this compound face's rates, though it would soon cover the face, so such growth may be false. Growth counts as self-limited at 125 °C in optB88-vdW, though it's unlimited at a lower temperature. Only thresholds tell the two apart, so it may still rise in step with the dose. Near or below the simulated amounts of Si*, DFT's layers rebuild the face or react, so their saturation is unsure, and a real face may go on reacting.", "rev-vdW-DF2": 0.0, "r²SCAN+rVV10": 0.0, "optB88-vdW": 0.0, "RPBE": 0.0}, {"member": "SiH4 and then H2", "note": "Any metal from the precursor by itself grows at this compound face's rates, though it would soon cover the face, so such growth may be false. Growth counts as self-limited at 125 °C in optB88-vdW, though it's unlimited at a lower temperature. Only thresholds tell the two apart, so it may still rise in step with the dose. Near or below the simulated amounts of Si*, DFT's layers rebuild the face or react, so their saturation is unsure, and a real face may go on reacting.", "rev-vdW-DF2": 0.0, "r²SCAN+rVV10": 0.0, "optB88-vdW": 0.0, "RPBE": 0.0}, {"member": "SiHCl3 and then H2", "note": "Any metal from the precursor by itself grows at this compound face's rates, though it would soon cover the face, so such growth may be false. Growth counts as self-limited at 125 °C in optB88-vdW, though it's unlimited at a lower temperature. Only thresholds tell the two apart, so it may still rise in step with the dose. Up to 400 °C the film is etched as NiCl2 in only some functionals (300 to 400 °C in RPBE), so that may be their error. At 300 °C that gas's vapour pressure is about 1e-2 Pa in rev-vdW-DF2, 1e-7 Pa in r²SCAN+rVV10, 1e-4 Pa in optB88-vdW and 1e8 Pa in RPBE.", "rev-vdW-DF2": 0.0, "r²SCAN+rVV10": 0.0, "optB88-vdW": 0.0, "RPBE": 0.0}], "agreement": {"margin": 25.0, "all methods but RPBE": {"on_each_member's_sign": {"agree": 0, "disagree": 0, "too_close_to_tell": 12}, "on_each_pair's_order": {"agree": 0, "disagree": 0, "too_close_to_tell": 66}}, "all methods": {"on_each_member's_sign": {"agree": 0, "disagree": 0, "too_close_to_tell": 12}, "on_each_pair's_order": {"agree": 0, "disagree": 0, "too_close_to_tell": 66}}, "r²SCAN+rVV10 against rev-vdW-DF2": {"on_each_member's_sign": {"agree": 0, "disagree": 0, "too_close_to_tell": 12}, "on_each_pair's_order": {"agree": 0, "disagree": 0, "too_close_to_tell": 66}, "mean_difference": 0.0, "mean_absolute_difference_as_percent_of_the_mean_size": null, "mean_absolute_difference_in_changes_between_members_as_percent_of_their_mean_size": null}, "optB88-vdW against rev-vdW-DF2": {"on_each_member's_sign": {"agree": 0, "disagree": 0, "too_close_to_tell": 12}, "on_each_pair's_order": {"agree": 0, "disagree": 0, "too_close_to_tell": 66}, "mean_difference": 0.0, "mean_absolute_difference_as_percent_of_the_mean_size": null, "mean_absolute_difference_in_changes_between_members_as_percent_of_their_mean_size": null}, "RPBE against rev-vdW-DF2": {"on_each_member's_sign": {"agree": 0, "disagree": 0, "too_close_to_tell": 12}, "on_each_pair's_order": {"agree": 0, "disagree": 0, "too_close_to_tell": 66}, "mean_difference": 0.0, "mean_absolute_difference_as_percent_of_the_mean_size": null, "mean_absolute_difference_in_changes_between_members_as_percent_of_their_mean_size": null}}}]}